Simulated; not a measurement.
{"subject": "Segregation of P to the Σ3 (111)[1-10] symmetric tilt boundary of Rh (fcc)", "series": ["Guests at the Σ3 (111)[1-10] symmetric tilt boundary of Rh (fcc), in which the guest changes", "P at the grain boundaries of Rh (fcc), in which the boundary changes", "P at the Σ3 (111)[1-10] symmetric tilt boundary of fcc metals, in which the host changes"], "method": "Plane-wave PAW r²SCAN, at a cutoff of 450 eV, with no spin–orbit coupling, zero-point energy or entropy. The periodic cell has 144 sites and one guest for every 0.75 nm² of the boundary, 9.3 Å from its images. Its size is fixed, and its second boundary, whose atoms are held, is 13.2 Å away. The learned potential PET-MAD proposed forms at the boundary from 33 starts. r²SCAN relaxed 4 of those forms, mostly the likeliest to be lowest. The perfect crystal, in a cell of 108 sites, was searched likewise. The starts had the guest both on sites and in holes, and an atom that it replaces goes to the perfect crystal. A guest beside a vacancy wasn't tried, and a large one may lie lower there. Relaxations ran to 0.015 eV/Å, looser than the program's default, on 6 k-points with a Gaussian smearing of 0.25 eV. Each energy is a single point on 30 k-points, at a smearing of 0.15 eV, with a search for lower electronic states, extrapolated to no smearing. In those the program solves a few k-points and interpolates to the rest, which isn't its default, and the search's trials take a coarser mesh. The other cells' meshes are about as dense. The other methods are such single points on r²SCAN's lowest structures, scaled to their own volume of Rh: PBEsol (360 eV, lengths × 0.9943) and RPBE (360 eV, lengths × 1.0142). Neighbours are an element's atoms up to 1.25 times as far as its nearest. A segregation energy is a form's energy less that of the guest's lowest form in the perfect crystal, so a negative one means that the boundary binds it. Whether the guest would dissolve or precipitate isn't tested.", "known_errors": "In our tests on 14 cases in metals, twice the area moved the lowest segregation energy by 0.04 eV on average (6% of the mean size, and at most 0.20 eV), and the change in the work of separation by 0.05 eV on average (5% of the mean size, and at most 0.39 eV). Harder searches on other potentials found a form over 0.05 eV lower, in the bulk or at the boundary, in none of 40 random cases, and on the faces in 1 of 40.", "lab_check": "This sort missed its lab check, of segregation energies in metals. Differences between guests' enthalpies in one metal were off by 0.43 eV, or 139% of their measured size. The median of three of our higher-energy boundaries stood for a polycrystal. Ours is the lowest site's energy at 0 K, while a measurement is made hot, and averages over many sites.", "clean_boundary": {"method": "r²SCAN", "crystal": "fcc", "sigma": 3, "disorientation_deg": 60.0, "energy_J_m2": 0.133, "excess_volume_A": 0.0, "work_of_separation_J_m2": 4.39, "roomiest_hole_radius_A": 1.9, "roomiest_hole_radius_in_the_bulk_A": 1.9, "repeat_in_coincidence_cells": 1, "found_by": "A search of 3,485 trials on interatomic potentials, ranked by the learned PET-MAD, varied the grains' slide, the boundary's number of atoms and its repeat, at the crystal's composition. r²SCAN relaxed the lowest candidates, and this is the lowest of those that ended soundly, or the simplest that ties with it."}, "in_the_perfect_crystal": [{"form": "in place of Rh", "r²SCAN": {"site_without_the_guest": {"neighbours": "12 Rh at a mean 2.69 Å", "Voronoi_volume_A3": 13.7}, "guest_to_neighbours_A": {"Rh": [2.5, 2.52, 2.52, 2.54, 2.65, 2.65, 2.69, 2.69, 2.81, 2.82, 2.83, 2.85]}, "guest_Voronoi_volume_A3": 13.4, "largest_move_of_the_host_A": 0.03, "guest_Bader_charge_e": -0.08}}, {"form": "interstitial", "r²SCAN": {"nearest_site_of_the_clean_cell_A": 1.9, "guest_to_neighbours_A": {"Rh": [2.15, 2.15, 2.15, 2.15, 2.15, 2.15]}, "guest_Voronoi_volume_A3": 9.9, "largest_move_of_the_host_A": 0.25, "guest_Bader_charge_e": 0.57, "above_the_lowest_eV": 1.03}}], "at_the_boundary": [{"form": "in place of Rh, on the plane", "such_places_per_nm2": 15.99, "r²SCAN": {"site_without_the_guest": {"neighbours": "12 Rh at a mean 2.69 Å", "Voronoi_volume_A3": 13.8}, "guest_to_neighbours_A": {"Rh": [2.5, 2.51, 2.53, 2.55, 2.66, 2.68, 2.69, 2.7, 2.7, 2.83, 2.84, 2.86]}, "guest_Voronoi_volume_A3": 13.3, "largest_move_of_the_host_A": 0.04, "guest_Bader_charge_e": -0.09, "segregation_energy_eV": -0.07}}, {"form": "in place of Rh, 2.2 Å from the plane", "such_places_per_nm2": 31.98, "r²SCAN": {"site_without_the_guest": {"neighbours": "12 Rh at a mean 2.69 Å", "Voronoi_volume_A3": 13.7}, "guest_to_neighbours_A": {"Rh": [2.44, 2.48, 2.52, 2.56, 2.61, 2.62, 2.73, 2.73, 2.78, 2.83, 2.88, 2.94]}, "guest_Voronoi_volume_A3": 13.3, "largest_move_of_the_host_A": 0.04, "guest_Bader_charge_e": -0.05, "segregation_energy_eV": -0.07}}, {"form": "interstitial, 3.3 Å from the plane", "such_places_per_nm2": 31.98, "r²SCAN": {"nearest_site_of_the_clean_cell_A": 1.88, "guest_to_neighbours_A": {"Rh": [2.15, 2.15, 2.15, 2.15, 2.15, 2.15]}, "guest_Voronoi_volume_A3": 9.9, "largest_move_of_the_host_A": 0.27, "guest_Bader_charge_e": 0.56, "segregation_energy_eV": 1.02}}, {"form": "interstitial, 1.1 Å from the plane", "such_places_per_nm2": 31.98, "r²SCAN": {"nearest_site_of_the_clean_cell_A": 1.87, "guest_to_neighbours_A": {"Rh": [2.14, 2.14, 2.14, 2.15, 2.15, 2.15]}, "guest_Voronoi_volume_A3": 9.8, "largest_move_of_the_host_A": 0.27, "guest_Bader_charge_e": 0.56, "segregation_energy_eV": 1.22}}], "lowest_form": {"segregation_energy_eV": {"r²SCAN": -0.07, "PBEsol": -0.09, "RPBE": -0.07}, "agreement": "The methods agree on the sign. In r²SCAN, PBEsol and RPBE the boundary binds the guest. They span 0.02 eV, or 22% of the largest."}, "cohesion": {"method": "The cell is parted at the weakest cut that was found for the clean boundary (others may be as weak) by 13 Å of vacuum, with a dipole correction, and relaxed. The change in the work of separation is the guest's energy on the faces less that in its lowest form at the boundary (Rice and Wang's measure), so a positive one strengthens it and a negative one embrittles it. This is ideal brittle parting, with no plasticity, and it matters only as far as the guest gathers there. r²SCAN relaxed 3 of the potential's forms on the faces.", "lab_check": "This sort passed its lab check, of the sign of a guest's effect on cohesion in metals. Most of those measurements are loose, and the size of the change is unchecked.", "doubts": ["Some of these results are doubtful; see the notes after them."], "with_the_guest_in_its_lowest_form_on_or_just_under_either_face": {"form": "added, 1.6 Å beyond the outermost plane of a face", "r²SCAN": {"guest_to_neighbours_A": {"Rh": [2.23, 2.23, 2.23]}, "largest_move_of_the_host_A": 0.11, "guest_Bader_charge_e": 0.15, "change_in_work_function_eV": 0.06, "segregation_energy_eV": -1.88}, "change_in_work_of_separation_eV_per_guest": {"r²SCAN": -1.81, "PBEsol": -1.62, "RPBE": -1.72}, "at_this_coverage": {"r²SCAN": {"J_m2": -0.39, "percent_of_the_clean_work": -8.8}}, "agreement": "The methods agree on the sign. In r²SCAN, PBEsol and RPBE it lowers the work of separation of the boundary. They span 0.19 eV, or 10% of the largest."}, "with_the_guest_left_where_that_cut_finds_it": {"form": "in place of Rh, 0.2 Å beneath the outermost plane of a face", "r²SCAN": {"site_without_the_guest": {"neighbours": "9 Rh at a mean 2.68 Å"}, "guest_to_neighbours_A": {"Rh": [2.45, 2.46, 2.46, 2.68, 2.68, 2.68, 2.68, 2.68, 2.68]}, "largest_move_of_the_host_A": 0.04, "guest_Bader_charge_e": -0.15, "change_in_work_function_eV": -0.08, "segregation_energy_eV": -1.28}, "change_in_work_of_separation_eV_per_guest": {"r²SCAN": -1.21, "PBEsol": -1.17, "RPBE": -1.1}, "at_this_coverage": {"r²SCAN": {"J_m2": -0.26, "percent_of_the_clean_work": -5.9}}, "agreement": "The methods agree on the sign. In r²SCAN, PBEsol and RPBE it lowers the work of this parting, which isn't the easiest. They span 0.11 eV, or 9% of the largest."}, "notes_on_the_results": {"doubts": ["In r²SCAN, on the faces, the cell without the guest is magnetic, which may be an artefact."]}}, "structure": {"about": "The lowest form at the boundary, relaxed in r²SCAN, in Å, from the guest outwards. The boundary is normal to z.", "cell": [[8.062, 4.655, 0.0], [-8.062, 4.655, 0.0], [0.0, 0.0, 26.337]], "atoms": "P 0.00 0.00 0.00; Rh -1.31 2.13 -0.10; Rh 1.34 2.12 -0.10; Rh -1.32 0.58 2.08; Rh 1.35 0.58 2.08; Rh -2.65 -0.20 -0.10; Rh -1.31 0.57 -2.27; Rh 2.68 -0.21 -0.10; Rh 0.02 -1.73 2.07; Rh 1.35 0.58 -2.27; Rh -1.33 -2.49 -0.10; Rh 1.36 -2.50 -0.10; Rh 0.02 -1.73 -2.27; Rh 0.02 2.93 2.11; Rh 0.02 2.92 -2.30; Rh -2.68 -1.74 2.11; Rh 2.71 -1.74 2.11; Rh -2.67 -1.74 -2.30; Rh 2.70 -1.74 -2.30; Rh 0.01 4.47 -0.09; Rh -2.67 2.92 2.11; Rh 2.70 2.92 2.11; Rh 0.01 1.37 4.29; Rh -4.01 2.15 -0.09; Rh -4.01 0.59 2.10; Rh -2.67 2.91 -2.29; Rh 4.03 2.15 -0.09; Rh -1.33 -0.96 4.29; Rh 2.70 2.91 -2.29; Rh 4.04 0.59 2.10; Rh 1.36 -0.96 4.29; Rh -4.01 0.59 -2.29; Rh 0.02 1.36 -4.48; Rh 4.04 0.59 -2.29; Rh -1.33 -0.96 -4.47; Rh 1.36 -0.96 -4.47; Rh -2.68 1.37 4.30; Rh 2.71 1.37 4.30; Rh -5.36 -0.18 -0.09; Rh 5.39 -0.18 -0.09; Rh -2.67 1.37 -4.48; Rh 0.01 -3.29 4.29; Rh 2.70 1.37 -4.48; Rh 0.02 -3.29 -4.48; Rh -1.33 3.69 4.29; Rh 1.36 3.69 4.29; Rh -1.33 3.69 -4.48; Rh -4.01 -0.96 4.29; Rh 1.36 3.69 -4.48; Rh 4.04 -0.96 4.29; Rh -4.01 -0.96 -4.48; Rh 4.05 -0.96 -4.48; Rh 0.01 -0.18 6.48; Rh 0.02 -0.19 -6.67; Rh -1.33 2.14 6.49; Rh 1.36 2.14 6.49; Rh -5.36 1.37 4.29; Rh -2.67 -0.18 6.49; Rh 5.39 1.37 4.29; Rh 2.70 -0.18 6.49; Rh -6.71 0.59 2.10; Rh 6.74 0.59 2.10; Rh -1.33 -2.51 6.49; Rh 1.36 -2.51 6.49; Rh -6.71 0.59 -2.29; Rh -5.36 1.36 -4.48; Rh -1.33 2.14 -6.68; Rh 6.74 0.59 -2.29; Rh 1.36 2.14 -6.68; Rh 5.39 1.36 -4.48; Rh -2.67 -0.19 -6.68; Rh 2.70 -0.19 -6.68; Rh -1.33 -2.51 -6.68; Rh 1.36 -2.51 -6.68; Rh 0.01 4.48 6.48; Rh -4.02 2.14 6.49; Rh 4.04 2.14 6.49; Rh 0.02 4.47 -6.67; Rh -4.01 2.14 -6.67; Rh 4.04 2.14 -6.67; Rh -5.36 -0.18 6.49; Rh 5.39 -0.18 6.49; Rh -5.36 -0.19 -6.68; Rh 5.39 -0.19 -6.68; Rh -1.33 0.59 8.69; Rh 1.36 0.59 8.68; Rh 0.01 -1.73 8.69; Rh -1.33 0.59 -8.87; Rh 1.36 0.59 -8.87; Rh 0.02 -1.74 -8.87; Rh 0.02 2.92 8.68; Rh -2.67 -1.74 8.68; Rh 2.70 -1.74 8.68; Rh 0.01 2.92 -8.87; Rh -2.67 -1.74 -8.87; Rh 2.70 -1.74 -8.87; Rh -2.67 2.92 8.69; Rh 2.70 2.92 8.69; Rh -4.02 0.59 8.69; Rh 4.05 0.59 8.69; Rh -2.67 2.92 -8.87; Rh 2.70 2.92 -8.87; Rh -4.02 0.59 -8.87; Rh 4.05 0.59 -8.87; Rh 0.02 1.37 10.87; Rh -6.70 0.59 8.69; Rh -1.33 -0.96 10.87; Rh 1.36 -0.96 10.87; Rh 6.73 0.59 8.69; Rh -6.70 0.59 -8.87; Rh 0.02 1.37 -11.06; Rh 6.73 0.59 -8.87; Rh -1.33 -0.96 -11.06; Rh 1.36 -0.96 -11.06; Rh -2.67 1.37 10.87; Rh 2.70 1.37 10.87; Rh 0.01 -3.29 10.87; Rh -2.67 1.37 -11.06; Rh 2.70 1.37 -11.06; Rh 0.02 -3.29 -11.06; Rh -1.33 3.69 10.87; Rh 1.36 3.69 10.87; Rh -4.02 -0.96 10.87; Rh 4.05 -0.96 10.87; Rh -1.33 3.69 -11.06; Rh 1.36 3.69 -11.06; Rh -4.02 -0.96 -11.06; Rh 4.05 -0.96 -11.06; Rh -5.36 1.37 10.87; Rh 5.39 1.37 10.87; Rh -5.36 1.37 -11.06; Rh 5.39 1.37 -11.06; Rh 0.02 -0.19 13.08; Rh -1.33 2.14 13.08; Rh 1.36 2.14 13.08; Rh -2.67 -0.18 13.08; Rh 2.70 -0.19 13.08; Rh -1.33 -2.51 13.08; Rh 1.36 -2.51 13.08; Rh 0.02 4.47 13.08; Rh -4.02 2.14 13.08; Rh 4.05 2.14 13.08; Rh -5.36 -0.19 13.08; Rh 5.39 -0.19 13.08"}, "run_times": ["relaxations with the learned potential PET-MAD, which propose the guest's sites, 3 runs (108 to 144 atoms): 115 to 164 s each on 16 vCPUs (AMD EPYC, Intel Xeon).", "r²SCAN relaxation, 9 runs (108 to 145 atoms): 100 to 866 s each on 8 vCPUs (AMD EPYC).", "r²SCAN single point, with a search for lower electronic states, in the DFT code, 6 runs (108 to 145 atoms): 33 to 168 s each on one H200.", "r²SCAN single point, with a search for lower electronic states, in the DFT code, 2 runs (109 to 144 atoms): 35 to 61 s each on one H100.", "PBEsol stresses of the perfect crystal, for its lattice, in the DFT code (1 atoms): 6 s on 16 vCPUs (AMD EPYC).", "PBEsol single point, with a search for lower electronic states, in the DFT code, 2 runs (108 atoms): 144 to 214 s each on 8 vCPUs (AMD EPYC).", "RPBE stresses of the perfect crystal, for its lattice, in the DFT code (1 atoms): 5 s on 16 vCPUs (AMD EPYC).", "RPBE single point, with a search for lower electronic states, in the DFT code, 2 runs (108 atoms): 247 to 356 s each on 8 vCPUs (AMD EPYC).", "r²SCAN single point, with a search for lower electronic states, in the DFT code, 4 runs (144 to 145 atoms): 1,305 to 1,624 s each on 16 vCPUs (AMD EPYC).", "PBEsol single point, with a search for lower electronic states, in the DFT code, 5 runs (144 to 145 atoms): 24 to 54 s each on one H200.", "RPBE single point, with a search for lower electronic states, in the DFT code, 5 runs (144 to 145 atoms): 28 to 49 s each on one H200.", "r²SCAN relaxation (144 atoms): 736 s on 16 vCPUs (AMD EPYC).", "r²SCAN relaxation, 4 runs (144 to 145 atoms): 37 to 41 s each on one H200."]}